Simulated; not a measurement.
{"series": "The Σ13 (510)[001] symmetric tilt boundary in fluorite crystals", "what_changes": "the crystal", "about": "These values are gathered from the members' own records, and the series may have further members that aren't given here. A pair of members is compared in the methods that have both. The methods disagree on it if two put it in opposite orders, each by more than any stated margin, and it's otherwise too close to tell if one is within that margin. Signs are counted likewise. A percentage is null where the mean size is within the margin. Agreement between methods doesn't show that they're right.", "quantities": [{"quantity": "the boundary's energy, in J/m²", "methods_and_checks": [{"for": ["CoSi2"], "about": "DFT at 0 K in the DFT code, on the lowest form that a search with potentials found, but for any that was set aside. r²SCAN relaxed it, and PBEsol and RPBE are single points, scaled to their own bulk volumes. The boundary has the crystal's own composition. The parted faces keep the boundary's repeat, with no larger reconstruction, and may keep part of the boundary. A larger repeat or a further search may find a weaker cut. Our energies of conducting compounds' boundaries have no lab check, as we found no usable measurement."}, {"for": ["NiSi2"], "about": "DFT at 0 K in the DFT code, on the lowest form that a search with potentials found, but for any that was set aside. r²SCAN relaxed it, and PBEsol and RPBE are single points, scaled to their own bulk volumes. The boundary has the crystal's own composition. The parted faces keep the boundary's repeat, or a small multiple of it, with no larger reconstruction, and may keep part of the boundary. A larger repeat or a further search may find a weaker cut. Our energies of conducting compounds' boundaries have no lab check, as we found no usable measurement."}], "members": [{"member": "CoSi2", "note": "So one of another composition may be lower. The grains are distorted even in their middles (an atom's neighbours lie up to 0.14 Å from their places), so the two boundaries interact. ", "r²SCAN": 1.25, "PBEsol": 1.17, "RPBE": 1.057}, {"member": "NiSi2", "note": "Few or none of the search's random starts led straight to this form, so a lower one may well exist.", "r²SCAN": 1.036, "PBEsol": 0.979, "RPBE": 0.831}], "agreement": {"margin": 0.02, "all methods": {"on_each_member's_sign": {"agree": 2, "disagree": 0}, "on_each_pair's_order": {"agree": 1, "disagree": 0}}, "PBEsol against r²SCAN": {"on_each_member's_sign": {"agree": 2, "disagree": 0}, "on_each_pair's_order": {"agree": 1, "disagree": 0}, "mean_difference": -0.0685, "mean_absolute_difference_as_percent_of_the_mean_size": 6.0, "mean_absolute_difference_in_changes_between_members_as_percent_of_their_mean_size": 10.7}, "RPBE against r²SCAN": {"on_each_member's_sign": {"agree": 2, "disagree": 0}, "on_each_pair's_order": {"agree": 1, "disagree": 0}, "mean_difference": -0.199, "mean_absolute_difference_as_percent_of_the_mean_size": 17.4, "mean_absolute_difference_in_changes_between_members_as_percent_of_their_mean_size": 5.6}}}, {"quantity": "the work of separation, in J/m²", "methods_and_checks": [{"for": ["CoSi2"], "about": "DFT at 0 K in the DFT code, on the lowest form that a search with potentials found, but for any that was set aside. r²SCAN relaxed it, and PBEsol and RPBE are single points, scaled to their own bulk volumes. The boundary has the crystal's own composition. The parted faces keep the boundary's repeat, with no larger reconstruction, and may keep part of the boundary. A larger repeat or a further search may find a weaker cut. Our energies of conducting compounds' boundaries have no lab check, as we found no usable measurement."}, {"for": ["NiSi2"], "about": "DFT at 0 K in the DFT code, on the lowest form that a search with potentials found, but for any that was set aside. r²SCAN relaxed it, and PBEsol and RPBE are single points, scaled to their own bulk volumes. The boundary has the crystal's own composition. The parted faces keep the boundary's repeat, or a small multiple of it, with no larger reconstruction, and may keep part of the boundary. A larger repeat or a further search may find a weaker cut. Our energies of conducting compounds' boundaries have no lab check, as we found no usable measurement."}], "members": [{"member": "CoSi2", "note": "So one of another composition may be lower. The grains are distorted even in their middles (an atom's neighbours lie up to 0.14 Å from their places), so the two boundaries interact. ", "r²SCAN": 3.49, "PBEsol": 3.74, "RPBE": 2.76}, {"member": "NiSi2", "note": "Few or none of the search's random starts led straight to this form, so a lower one may well exist.", "r²SCAN": 2.19, "PBEsol": 2.45, "RPBE": 1.7}], "agreement": {"margin": 0.04, "all methods": {"on_each_member's_sign": {"agree": 2, "disagree": 0}, "on_each_pair's_order": {"agree": 1, "disagree": 0}}, "PBEsol against r²SCAN": {"on_each_member's_sign": {"agree": 2, "disagree": 0}, "on_each_pair's_order": {"agree": 1, "disagree": 0}, "mean_difference": 0.255, "mean_absolute_difference_as_percent_of_the_mean_size": 9.0, "mean_absolute_difference_in_changes_between_members_as_percent_of_their_mean_size": 0.8}, "RPBE against r²SCAN": {"on_each_member's_sign": {"agree": 2, "disagree": 0}, "on_each_pair's_order": {"agree": 1, "disagree": 0}, "mean_difference": -0.61, "mean_absolute_difference_as_percent_of_the_mean_size": 21.5, "mean_absolute_difference_in_changes_between_members_as_percent_of_their_mean_size": 18.5}}}, {"quantity": "the excess volume, in Å³/Å²", "methods_and_checks": [{"for": ["CoSi2"], "about": "DFT at 0 K in the DFT code, on the lowest form that a search with potentials found, but for any that was set aside. r²SCAN relaxed it, and PBEsol and RPBE are single points, scaled to their own bulk volumes. The boundary has the crystal's own composition. The parted faces keep the boundary's repeat, with no larger reconstruction, and may keep part of the boundary. A larger repeat or a further search may find a weaker cut. Our energies of conducting compounds' boundaries have no lab check, as we found no usable measurement."}, {"for": ["NiSi2"], "about": "DFT at 0 K in the DFT code, on the lowest form that a search with potentials found, but for any that was set aside. r²SCAN relaxed it, and PBEsol and RPBE are single points, scaled to their own bulk volumes. The boundary has the crystal's own composition. The parted faces keep the boundary's repeat, or a small multiple of it, with no larger reconstruction, and may keep part of the boundary. A larger repeat or a further search may find a weaker cut. Our energies of conducting compounds' boundaries have no lab check, as we found no usable measurement."}], "members": [{"member": "CoSi2", "note": "So one of another composition may be lower. The grains are distorted even in their middles (an atom's neighbours lie up to 0.14 Å from their places), so the two boundaries interact. ", "r²SCAN": 0.19}, {"member": "NiSi2", "note": "Few or none of the search's random starts led straight to this form, so a lower one may well exist.", "r²SCAN": 0.3}]}]}